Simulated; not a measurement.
{"film": "Mo3Si", "about": "The clean faces of a conductor for atomic layer deposition.", "method": "Plane-wave PAW DFT, with no Hubbard U or spin–orbit coupling. rev-vdW-DF2 made the structures, and the other functionals are single points on those. Each energy had a search for lower electronic states, and is extrapolated to no smearing. optB88-vdW is close kin to rev-vdW-DF2, so their agreement shows little, and RPBE has no dispersion, which leaves layered and molecular crystals strained or unbound. Each slab is at least 12 Å thick, with the same ending on both sides and its middle held, and was shaken and relaxed in the face's smallest cell, so no larger reconstruction was searched. optB88-vdW and RPBE have spin on a slab only where rev-vdW-DF2 found a moment. Only up to nine faces with the smallest cells were tried, and none whose two sides can't be alike. Surface energies are at the middle of the range of chemical potentials, whose limits are where the film lies beside its neighbours among the solids that were calculated, by each functional's static energies. The indices are those of a cell with sides of 4.891, 4.891 and 4.891 Å.", "lab_check": "These surface energies and work functions haven't been checked against measurements.", "crystal_in_rev-vdW-DF2": {"space_group": "Pm-3n (223)", "cell_of_the_indices": {"a_Å": 4.891, "b_Å": 4.891, "c_Å": 4.891, "alpha": 90.0, "beta": 90.0, "gamma": 90.0}}, "Si-poor_and_rich_neighbours": {"rev-vdW-DF2": ["Mo", "Mo5Si3"], "r²SCAN+rVV10": ["Mo", "Mo5Si3"], "optB88-vdW": ["Mo", "Mo5Si3"], "RPBE": ["Mo", "Mo5Si3"]}, "faces": [{"face": "(110), ending 3", "outer_planes_as_cut_with_their_depths_in_Å": "Si2 0.0; Mo2 0.9; Mo2 1.7; Mo2 2.6", "cell_in_Å²": 33.8, "surface_energy_in_J/m²": {"rev-vdW-DF2": 2.3, "r²SCAN+rVV10": 2.51, "optB88-vdW": 2.09, "RPBE": 1.89}, "rev-vdW-DF2_at_the_Si-poor_and_rich_limits": [2.42, 2.18], "work_function_in_eV": {"rev-vdW-DF2": 4.76, "r²SCAN+rVV10": 4.68, "optB88-vdW": 4.77, "RPBE": 4.47}, "largest_move_in_rev-vdW-DF2_in_Å": 0.24}, {"face": "(100), ending 1", "outer_planes_as_cut_with_their_depths_in_Å": "Mo2Si 0.0; Mo 1.2; Mo2Si 2.4; Mo 3.7", "cell_in_Å²": 23.9, "surface_energy_in_J/m²": {"rev-vdW-DF2": 2.6, "r²SCAN+rVV10": 2.84, "optB88-vdW": 2.42, "RPBE": 2.17}, "rev-vdW-DF2_at_the_Si-poor_and_rich_limits": [2.63, 2.57], "work_function_in_eV": {"rev-vdW-DF2": 4.85, "r²SCAN+rVV10": 4.7, "optB88-vdW": 4.85, "RPBE": 4.46}, "largest_move_in_rev-vdW-DF2_in_Å": 0.2}, {"face": "(210), ending 1", "outer_planes_as_cut_with_their_depths_in_Å": "Si 0.0; Mo 0.5; Mo4Si 1.1; Mo 1.6", "cell_in_Å²": 53.5, "surface_energy_in_J/m²": {"rev-vdW-DF2": 2.76, "r²SCAN+rVV10": 3.0, "optB88-vdW": 2.58, "RPBE": 2.31}, "rev-vdW-DF2_at_the_Si-poor_and_rich_limits": [2.8, 2.73], "work_function_in_eV": {"rev-vdW-DF2": 4.68, "r²SCAN+rVV10": 4.56, "optB88-vdW": 4.69, "RPBE": 4.32}, "largest_move_in_rev-vdW-DF2_in_Å": 0.28}, {"face": "(210), ending 4", "outer_planes_as_cut_with_their_depths_in_Å": "Mo 0.0; Si 0.5; Mo 1.1; Mo4Si 1.6", "cell_in_Å²": 53.5, "surface_energy_in_J/m²": {"rev-vdW-DF2": 2.92, "r²SCAN+rVV10": 3.17, "optB88-vdW": 2.73, "RPBE": 2.47}, "rev-vdW-DF2_at_the_Si-poor_and_rich_limits": [2.94, 2.91], "work_function_in_eV": {"rev-vdW-DF2": 4.3, "r²SCAN+rVV10": 4.09, "optB88-vdW": 4.31, "RPBE": 3.9}, "largest_move_in_rev-vdW-DF2_in_Å": 0.32}, {"face": "(211), ending 1", "outer_planes_as_cut_with_their_depths_in_Å": "Mo2 0.0; Mo2Si2 0.5; Mo2 1.0; Mo2 2.0", "cell_in_Å²": 58.6, "surface_energy_in_J/m²": {"rev-vdW-DF2": 2.93, "r²SCAN+rVV10": 3.17, "optB88-vdW": 2.74, "RPBE": 2.44}, "work_function_in_eV": {"rev-vdW-DF2": 4.51, "r²SCAN+rVV10": 4.33, "optB88-vdW": 4.51, "RPBE": 4.09}, "largest_move_in_rev-vdW-DF2_in_Å": 0.29}, {"face": "(110), ending 2", "outer_planes_as_cut_with_their_depths_in_Å": "Mo2 0.0; Si2 0.9; Mo2 1.7; Mo2 2.6", "cell_in_Å²": 33.8, "surface_energy_in_J/m²": {"rev-vdW-DF2": 2.97, "r²SCAN+rVV10": 3.22, "optB88-vdW": 2.77, "RPBE": 2.51}, "rev-vdW-DF2_at_the_Si-poor_and_rich_limits": [3.01, 2.93], "work_function_in_eV": {"rev-vdW-DF2": 4.18, "r²SCAN+rVV10": 3.96, "optB88-vdW": 4.18, "RPBE": 3.75}, "largest_move_in_rev-vdW-DF2_in_Å": 0.29}, {"face": "(111), ending 1", "outer_planes_as_cut_with_their_depths_in_Å": "Si 0.0; Mo3 0.7; Si 1.4; Mo3 2.1", "cell_in_Å²": 41.4, "surface_energy_in_J/m²": {"rev-vdW-DF2": 2.97, "r²SCAN+rVV10": 3.23, "optB88-vdW": 2.77, "RPBE": 2.51}, "rev-vdW-DF2_at_the_Si-poor_and_rich_limits": [3.02, 2.93], "work_function_in_eV": {"rev-vdW-DF2": 4.58, "r²SCAN+rVV10": 4.44, "optB88-vdW": 4.59, "RPBE": 4.2}, "largest_move_in_rev-vdW-DF2_in_Å": 0.16}, {"face": "(211), ending 2", "outer_planes_as_cut_with_their_depths_in_Å": "Mo2Si2 0.0; Mo2 0.5; Mo2 1.5; Mo2Si2 2.0", "cell_in_Å²": 58.6, "surface_energy_in_J/m²": {"rev-vdW-DF2": 3.12, "r²SCAN+rVV10": 3.38, "optB88-vdW": 2.92, "RPBE": 2.66}, "rev-vdW-DF2_at_the_Si-poor_and_rich_limits": [3.17, 3.08], "work_function_in_eV": {"rev-vdW-DF2": 4.32, "r²SCAN+rVV10": 4.2, "optB88-vdW": 4.33, "RPBE": 3.9}, "largest_move_in_rev-vdW-DF2_in_Å": 0.23, "magnetic_in": ["r²SCAN+rVV10"]}, {"face": "(210), ending 2", "outer_planes_as_cut_with_their_depths_in_Å": "Mo 0.0; Mo4Si 0.5; Mo 1.1; Si 1.6", "cell_in_Å²": 53.5, "surface_energy_in_J/m²": {"rev-vdW-DF2": 3.18, "r²SCAN+rVV10": 3.44, "optB88-vdW": 2.99, "RPBE": 2.7}, "rev-vdW-DF2_at_the_Si-poor_and_rich_limits": [3.14, 3.22], "work_function_in_eV": {"rev-vdW-DF2": 4.59, "r²SCAN+rVV10": 4.46, "optB88-vdW": 4.59, "RPBE": 4.18}, "largest_move_in_rev-vdW-DF2_in_Å": 0.27}, {"face": "(210), ending 3", "outer_planes_as_cut_with_their_depths_in_Å": "Mo4Si 0.0; Mo 0.5; Si 1.1; Mo 1.6", "cell_in_Å²": 53.5, "surface_energy_in_J/m²": {"rev-vdW-DF2": 3.18, "r²SCAN+rVV10": 3.44, "optB88-vdW": 2.98, "RPBE": 2.71}, "rev-vdW-DF2_at_the_Si-poor_and_rich_limits": [3.17, 3.2], "work_function_in_eV": {"rev-vdW-DF2": 4.67, "r²SCAN+rVV10": 4.56, "optB88-vdW": 4.68, "RPBE": 4.28}, "largest_move_in_rev-vdW-DF2_in_Å": 0.23}, {"face": "(100), ending 2", "outer_planes_as_cut_with_their_depths_in_Å": "Mo 0.0; Mo2Si 1.2; Mo 2.4; Mo2Si 3.7", "cell_in_Å²": 23.9, "surface_energy_in_J/m²": {"rev-vdW-DF2": 3.23, "r²SCAN+rVV10": 3.49, "optB88-vdW": 3.03, "RPBE": 2.74}, "rev-vdW-DF2_at_the_Si-poor_and_rich_limits": [3.2, 3.25], "work_function_in_eV": {"rev-vdW-DF2": 4.24, "r²SCAN+rVV10": 4.05, "optB88-vdW": 4.25, "RPBE": 3.83}, "largest_move_in_rev-vdW-DF2_in_Å": 0.16}, {"face": "(211), ending 3", "outer_planes_as_cut_with_their_depths_in_Å": "Mo2 0.0; Mo2 1.0; Mo2Si2 1.5; Mo2 2.0", "cell_in_Å²": 58.6, "surface_energy_in_J/m²": {"rev-vdW-DF2": 3.34, "r²SCAN+rVV10": 3.6, "optB88-vdW": 3.14, "RPBE": 2.83}, "rev-vdW-DF2_at_the_Si-poor_and_rich_limits": [3.29, 3.38], "work_function_in_eV": {"rev-vdW-DF2": 4.03, "r²SCAN+rVV10": 3.81, "optB88-vdW": 4.04, "RPBE": 3.58}, "largest_move_in_rev-vdW-DF2_in_Å": 0.33}, {"face": "(111), ending 2", "outer_planes_as_cut_with_their_depths_in_Å": "Mo3 0.0; Si 0.7; Mo3 1.4; Si 2.1", "cell_in_Å²": 41.4, "surface_energy_in_J/m²": {"rev-vdW-DF2": 3.39, "r²SCAN+rVV10": 3.65, "optB88-vdW": 3.2, "RPBE": 2.88}, "rev-vdW-DF2_at_the_Si-poor_and_rich_limits": [3.35, 3.44], "work_function_in_eV": {"rev-vdW-DF2": 4.26, "r²SCAN+rVV10": 4.06, "optB88-vdW": 4.27, "RPBE": 3.81}, "largest_move_in_rev-vdW-DF2_in_Å": 0.28}, {"face": "(110), ending 1", "outer_planes_as_cut_with_their_depths_in_Å": "Mo2 0.0; Mo2 0.9; Si2 1.7; Mo2 2.6", "cell_in_Å²": 33.8, "surface_energy_in_J/m²": {"rev-vdW-DF2": 3.54, "r²SCAN+rVV10": 3.82, "optB88-vdW": 3.35, "RPBE": 3.06}, "rev-vdW-DF2_at_the_Si-poor_and_rich_limits": [3.5, 3.57], "work_function_in_eV": {"rev-vdW-DF2": 4.84, "r²SCAN+rVV10": 4.7, "optB88-vdW": 4.85, "RPBE": 4.41}, "largest_move_in_rev-vdW-DF2_in_Å": 0.22, "magnetic_in": ["r²SCAN+rVV10"]}, {"face": "(110), ending 4", "outer_planes_as_cut_with_their_depths_in_Å": "Mo2 0.0; Mo2 0.9; Mo2 1.7; Si2 2.6", "cell_in_Å²": 33.8, "surface_energy_in_J/m²": {"rev-vdW-DF2": 3.6, "r²SCAN+rVV10": 3.88, "optB88-vdW": 3.41, "RPBE": 3.1}, "rev-vdW-DF2_at_the_Si-poor_and_rich_limits": [3.49, 3.72], "work_function_in_eV": {"rev-vdW-DF2": 4.2, "r²SCAN+rVV10": 4.17, "optB88-vdW": 4.22, "RPBE": 3.74}, "largest_move_in_rev-vdW-DF2_in_Å": 0.27, "magnetic_in": ["r²SCAN+rVV10"]}], "lowest": {"rev-vdW-DF2": "(110), ending 3", "r²SCAN+rVV10": "(110), ending 3", "optB88-vdW": "(110), ending 3", "RPBE": "(110), ending 3"}, "lowest_slab_in_rev-vdW-DF2": {"cell": {"a_Å": 4.891, "b_Å": 6.917, "c_Å": 27.0, "alpha": 90.0, "beta": 90.0, "gamma": 90.0}, "fractional_positions": "Si 0.0011 0.4888 0.2306; Si 0.5012 0.0112 0.2306; Mo 0.5012 0.3866 0.2519; Mo 0.0012 0.1134 0.2519; Mo 0.7511 0.7500 0.2873; Mo 0.2511 0.7500 0.2873; Mo 0.5008 0.1383 0.3187; Mo 0.0008 0.3616 0.3187; Si 0.0006 0.0000 0.3503; Si 0.5006 0.5000 0.3503; Mo 0.5004 0.8749 0.3825; Mo 0.0004 0.6250 0.3825; Mo 0.7503 0.2500 0.4149; Mo 0.2503 0.2500 0.4149; Mo 0.5000 0.6250 0.4464; Mo 0.0000 0.8750 0.4464; Si 0.0000 0.5000 0.4784; Si 0.5000 0.0000 0.4784; Mo 0.5000 0.3750 0.5104; Mo 0.0000 0.1250 0.5104; Mo 0.7501 0.7500 0.5419; Mo 0.2501 0.7500 0.5419; Mo 0.5001 0.1251 0.5743; Mo 0.0001 0.3750 0.5743; Si 0.0001 0.0000 0.6065; Si 0.5002 0.5000 0.6066; Mo 0.5002 0.8617 0.6381; Mo 0.0002 0.6384 0.6381; Mo 0.7503 0.2500 0.6695; Mo 0.2503 0.2500 0.6695; Mo 0.5004 0.6134 0.7049; Mo 0.0004 0.8866 0.7049; Si 0.0004 0.5112 0.7262; Si 0.5004 0.9889 0.7263"}, "run_times": ["rev-vdW-DF2 relaxation of a slab, 15 runs (21 to 60 atoms): 36 to 125 s each on 16 vCPUs (AMD EPYC).", "rev-vdW-DF2 single point, with a search for lower electronic states, 15 runs (21 to 60 atoms): 78 to 238 s each on 16 vCPUs (AMD EPYC).", "r²SCAN+rVV10 single point, with a search for lower electronic states, 15 runs (21 to 60 atoms): 130 to 1,464 s each on 16 vCPUs (AMD EPYC).", "optB88-vdW single point, with a search for lower electronic states, 15 runs (21 to 60 atoms): 19 to 60 s each on 16 vCPUs (AMD EPYC).", "RPBE single point, with a search for lower electronic states, 15 runs (21 to 60 atoms): 16 to 55 s each on 16 vCPUs (AMD EPYC)."]}